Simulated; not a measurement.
{"formula": "TlCm5Se8", "space_group": "I-4", "property": "orbital make-up of the electronic states", "method": {"name": "r²SCAN+rVV10, with Löwdin's projections of the states", "program": "our DFT code", "known_error": "In our tests on 61 crystals, our DFT code and VASP agreed within 0.05 eV on a centre and 1 point on a share nine times in ten, but another choice of orbitals often changes a share by 10 to 60% of itself, and typically moves a centre by 0.1 eV, or by 0.3 for an early metal's d and 0.7 for a metal's p."}, "notes": ["Our DFT code projects the states on free atoms' orbitals, made orthogonal by Löwdin's method, and our own script averages over energy, so counts and shares are approximate.", "A shell's centre is the mean energy of the middle 80% of its filled states, over all its element's atoms, and its marks are the means around their 10% and 90% points. Its count includes its share of the bonds, so a formally empty shell has one too.", "Energies are from the valence-band top, and states are counted down to −12 eV, or −17 for Tl 6s, Tl 6p, Cm 6d and Se 4p. A shell may have gaps between its marks, so its centre is a mean and needn't be a level. Weight in a distant band can pull a mark far out, and the centre too.", "In reality the 5f states of Cm are much changed by spin–orbit coupling and by correlation, which are left out, so their figures are only a rough guide.", "The shares of the highest filled and the lowest empty state are means over any states that are degenerate with them. Those within 0.3 eV can differ, since a flatter band nearby can outweigh that state.", "The rest of the states lies in shells that aren't named, such as most elements' outer s, or in no orbital, as between the atoms. Most metals' empty p shells aren't projected on, so their neighbours' counts and shares take in part of that weight.", "The d shell of Cm is wide enough to take in part of the neighbours' states, so its weight in the filled states can be too high.", "These states are calculated without spin–orbit coupling, which would split Se 4p and Tl 6p.", "The remaining notes are on the crystal's structure and ground state.", "Nearly all the compounds of Cm from which the hull is built are copies of like elements' compounds, so a missing competing phase is likelier than usual.", "The gap in r²SCAN+rVV10 is typically 20 to 30% too narrow, by our tests.", "r²SCAN+rVV10 can choose the wrong magnetic order, or give one to a crystal that really has none."], "caution": "The crystal's structure or ground state is in some doubt; see the notes after the results.", "structure": {"cell": {"a": 8.925, "c": 8.812}, "sites": [["Tl", "2a", 0, 0, 0], ["Cm", "2c", 0, 0.5, 0.25], ["Cm", "8g", 0.1348, 0.2546, 0.6283], ["Se", "8g", 0.071, 0.1838, 0.3133], ["Se", "8g", 0.0787, 0.3351, 0.9461]], "relaxed_in": "r²SCAN+rVV10", "starting_structure": "a guess, made by putting other elements into another crystal's structure, with its cell estimated from like compounds, by learned potentials and a fit to DFT's volumes"}, "values": {"filled_shells": {"Tl 6s": {"electrons_per_atom": 1.9, "centre_eV": -4.01, "lower_mark_eV": -6.2, "upper_mark_eV": -0.3}, "Tl 6p": {"electrons_per_atom": 1.1, "centre_eV": null, "lower_mark_eV": null, "upper_mark_eV": -1.6}, "Cm 6d": {"electrons_per_atom": 1.9, "centre_eV": null, "lower_mark_eV": null, "upper_mark_eV": -1.3}, "Cm 5f": {"electrons_per_atom": 7.1, "centre_eV": -3.35, "lower_mark_eV": -3.7, "upper_mark_eV": -2.7}, "Se 4p": {"electrons_per_atom": 4.5, "centre_eV": -2.66, "lower_mark_eV": -4.5, "upper_mark_eV": -1.0}}, "shares_within_0.3_eV_of_the_valence_band_top_percent": {"Se 4p": 56, "Tl 6s": 22, "Cm 6d": 12, "Cm 5f": 5, "Tl 6p": 1, "the rest": 4}, "shares_within_0.3_eV_of_the_conduction_band_bottom_percent": {"Cm 5f": 62, "Cm 6d": 30, "Se 4p": 3, "Tl 6p": 1, "the rest": 4}, "shares_of_the_highest_filled_state_percent": {"Se 4p": 56, "Tl 6s": 23, "Cm 6d": 10, "Cm 5f": 5, "Tl 6p": 1, "the rest": 5}, "shares_of_the_lowest_empty_state_percent": {"Cm 6d": 55, "Cm 5f": 34, "Se 4p": 6, "the rest": 4}, "other_spins_edge_below_the_valence_band_top_eV": 0.06, "other_spins_edge_above_the_conduction_band_bottom_eV": 0.09, "top_and_bottom_have_opposite_spins": false}, "ground_state": {"method": "r²SCAN+rVV10", "program": "our DFT code", "energy_above_hull_meV_per_atom": 29, "magnetic_order": "ferrimagnetic", "kind_of_order_is_decided_in_this_method": false}, "notes_on_the_results": {"notes": ["Part of Tl 6p lies far down, among the s bands, which pull its lower mark down to −12.9 eV, and can pull its centre too, which comes out at −5.09 eV, so neither is given as a value.", "Part of Cm 6d lies far down, among the s bands, which pull its lower mark down to −12.7 eV, and can pull its centre too, which comes out at −4.03 eV, so neither is given as a value.", "The remaining notes are on the crystal's structure and ground state.", "The magnetic order is undecided, since the lowest states are too close to rank with confidence.", "The gap depends on the order: in r²SCAN+rVV10 and on the same k-points, another state, with opposed spins and no net moment, has a gap that is 0.12 eV wider."]}, "run_times": {"this_property": ["Our DFT code, r²SCAN+rVV10 single point with density of states (14 atoms, 4×4×4 k-mesh, 9×9×9 k-mesh for the density of states, spin-polarised): 5.5 min on 16 vCPUs (Intel Xeon)."]}}